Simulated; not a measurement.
{"material": "Pm-3m ZrRu(100) on R-3m LiCoO₂(10-14)", "family": "metals on semiconductors and insulators", "design": {"substrate": "LiCoO2", "film": "ZrRu", "fit": 1}, "method": "One abrupt interface between two stoichiometric slabs in vacuum, at 0 K, with the film strained to the substrate. Each crystal was relaxed beforehand in r²SCAN+rVV10 in VASP. The learned potential PET-MAD ranked its faces and endings, and with D3 chose the arrangement, and but for a ferromagnet set the film's thinning and inner displacements and each slab's far face, which DFT holds as they are. r²SCAN+rVV10 in our DFT code (PAW, 480 eV, dipole correction) relaxed up to 6 Å on each side of the interface, and the same atoms of each slab alone, for up to three pairs of endings. The values are those of the pair with the highest work of separation less what its two cuts cost in the potential. Band edges are those of the unstrained bulk crystals in HSE06, plus any spin–orbit shift from r²SCAN in VASP, lined up by the atoms' potentials in each slab's middle, and followed to the interface along any field there.", "check_against_measurements": {"summary": "The barriers were compared with published measurements on 249 pairs, whatever face was measured and with a pair's two barriers related by its measured gap, and were 0.45 eV off for electrons and 0.53 for holes (root mean square), with the largest misses on wide gaps. Their differences between two substrates under one metal beat predicting none, though for electrons only narrowly without the gaps of over 5 eV, but those between two metals on one substrate didn't: they were 0.44 eV off against 0.38, though 70% of those measured at 0.2 eV or more had the right sign. The works were compared with those of 62 pairs, mostly from liquid drops on ceramics or glass and then raised by 28% (the median by which the solid metals' calculated surface energies exceed their liquids' measured surface tensions), and were 0.76 J/m² too high on average, most of all on nitrides, SiC and diamond, and their differences were worse than predicting none (1.04 against 0.54 J/m²). The dipole is unchecked. Where two metals' barriers were calculated to differ by 0.65 eV or more, the measured difference was typically a third of that, so a ranking of metals is the calculation's, and may not hold in real contacts. The 25 electron barriers that were calculated at 0.6 eV or less, with 1.5 eV or more for holes, were 0.5 eV too low on average. About a fifth of the library was added after this comparison: most of its magnets, ordered alloys and semimetals, every crystal of over 24 atoms, and those with Pr, Nd or a noble gas. Eleven electron barriers with those metals, seven of them Cr's, were then 0.77 eV off, or 0.43 without Cr on BN, which was 2.2 eV too low. Three more were stopped unfinished.", "properties": {"electron barrier": {"bar": "missed, with an error in a change of substrate of 0.63 eV, against a bar of 0.40 and 1.31 for predicting no change", "least_change_taken_as_resolved": "0.65 eV"}, "hole barrier": {"bar": "missed, with an error in a change of substrate of 0.80 eV, against a bar of 0.40 and 1.71 for predicting no change", "least_change_taken_as_resolved": "0.8 eV"}}, "failed": {"a barrier's change between two metals on one substrate": "an error of 0.44 eV, against a bar of 0.40 and 0.38 for predicting no change", "work of separation": "an error in a change of 1.04 J/m², against a bar of 0.45 and 0.54 for predicting no change"}}, "known_limit": "Against measurements of liquid metals on crystals with a gap, this method's works of separation did worse than predicting no change. They are those of ideal, clean faces, and can be many times the measured ones, above all on diamond, SiC and nitrides. Where a line on other endings gives only their values, their warnings weren't printed. Such an ending may have a field, charge in its bands, next to no gap or rearranged atoms, as about half of those in a test of junctions did. Our DFT code often warns that a k-mesh, which is shifted off Γ, lacks the crystal's symmetry. For 107 bulk crystals with that warning, the HSE06 gaps were within 0.1 eV of VASP's. Its effect on the slabs is untested.", "warnings": ["Nothing tests whether the two crystals would react, or whether this interface could be grown. Other faces, endings or oxygen contents can give very different values."], "substrate": {"formula": "LiCoO2", "space_group": "R-3m", "lattice_lengths_A": [2.803, 2.803, 13.86], "face": "(10-14)", "cells_in_the_ending": 1, "outer_planes_before_relaxing": "LiCoO₂, LiCoO₂ at 2.1 Å", "hse06_gap_eV": 4.25, "spin_orbit_coupling_included": false, "bare_ionisation_energy_eV": 6.38, "bare_electron_affinity_eV": 2.13}, "film": {"formula": "ZrRu", "space_group": "Pm-3m", "lattice_lengths_A": [3.254, 3.254, 3.254], "face": "(100)", "cells_in_the_ending": 1, "outer_planes_before_relaxing": "Zr, Ru at 1.6 Å", "bare_work_function_eV": 4.43}, "fit": "8 cells of ZrRu(100) on 5 of LiCoO₂(10-14), with [010] along [3-2-1-1], in 79.1 Å² and 244 atoms; the film is strained by −3.1% and −3.7% in the plane and +2.1% along its normal", "values": {"electron_barrier_eV": 1.49, "hole_barrier_eV": 2.76, "work_of_separation_J_per_m2": 3.79, "shortest_distance_across_A": 2.1, "interface_dipole_eV": 0.81}, "standard_errors": {}, "definitions": {"electron_barrier_eV": "The substrate's conduction edge less the Fermi level.", "hole_barrier_eV": "The Fermi level less the substrate's valence edge.", "work_of_separation_J_per_m2": "The energy to part the interface into two relaxed slabs, with the film still strained.", "shortest_distance_across_A": "The shortest distance between an atom of the substrate and one of the film.", "interface_dipole_eV": "How far joining raises the film's levels against the substrate's, from where a common vacuum level puts them."}, "search": ["the learned potential PET-MAD, with D3's dispersion, relaxed 32 placings of 2 pairs of endings, and has a work of separation of 3.97 J/m² for this one", "LiCoO₂ ends, before relaxing and in one cell of its face, in LiCoO₂, LiCoO₂ at 2.1 Å", "ZrRu ends, before relaxing and in one cell of its face, in Zr, Ru at 1.6 Å"], "other_endings": ["in the same DFT with ZrRu ending in Ru, Zr at 1.6 Å, which ranks 1.51 J/m² behind: electron barrier 1.53 eV, hole barrier 2.72 eV, dipole +0.31 eV and work of separation 2.28 J/m²"], "bonding": "shortest distance across 2.10 Å (Zr–O, the film's atom first); contacts within 1.17 times their covalent radii and 0.7 Å of both atoms' shortest: Zr–O 10.1 per nm² at 2.10–2.24 Å, Zr–Co 10.1 per nm² at 2.50–2.79 Å, Zr–Li 2.5 per nm² at 2.87–2.88 Å", "structure": {"cell_A": [[2.803, 5.641, 0.0], [-11.212, 5.641, 0.0], [0.0, 0.0, 43.2]], "symbols": "O Li Co O O Li Co O O Li Co O O Li Co O O Li Co O O Li Co O O Li Co O O Li Co O O Li Co O O Li Co O O Li Co O O Li Co O O Li Co O O Li Co O O Li Co O O Li Co O O Li Co O O Li Co O O Li Co O O Li Co O O Li Co O O Li Co O O Li Co O O Li Co O O Li Co O O Li Co O O Li Co O O Li Co O O Li Co O O Li Co O O Li Co O O Li Co O O Li Co O O Li Co O O Li Co O O Li Co O O Li Co O O Li Co O O Li Co O O Li Co O O Li Co O O Li Co O O Li Co O O Li Co O O Li Co O Ru Zr Ru Zr Ru Zr Ru Zr Ru Zr Ru Zr Ru Zr Ru Zr Ru Zr Ru Zr Ru Zr Ru Zr Ru Zr Ru Zr Ru Zr Ru Zr Ru Zr Ru Zr Ru Zr Ru Zr Ru Zr Ru Zr Ru Zr Ru Zr Ru Zr Ru Zr Ru Zr Ru Zr Ru Zr Ru Zr Ru Zr Ru Zr", "substrate_atoms": 180, "positions_from_the_learned_potential_A": [[-7.01, 7.35, 6.8], [-8.41, 5.85, 6.8], [-8.41, 8.59, 6.91], [-7.01, 9.91, 6.92], [-8.41, 8.72, 8.73], [-7.01, 7.14, 8.81], [-7.01, 10.01, 8.84], [-5.61, 5.65, 8.94], [-7.01, 10.09, 10.77], [-8.41, 8.57, 10.84], [-8.41, 5.75, 10.84], [-7.01, 7.05, 10.92], [-8.41, 5.84, 12.75], [-7.01, 9.96, 12.83], [-7.01, 7.14, 12.83], [-5.61, 8.44, 12.91], [-7.01, 7.23, 14.74], [-8.41, 5.71, 14.82], [-8.41, 8.53, 14.82], [-7.01, 9.83, 14.9], [-8.41, 8.62, 16.73], [-7.01, 7.1, 16.81], [-7.01, 9.92, 16.81], [-8.41, 5.58, 16.88], [-7.01, 10.01, 18.71], [-8.42, 8.47, 18.79], [-8.41, 5.66, 18.8], [-7.02, 6.96, 18.92], [-8.42, 5.73, 20.72], [-7.02, 9.75, 20.69], [-7.02, 7.04, 20.81], [-5.61, 8.33, 20.83], [-7.04, 7.04, 22.84], [-8.42, 5.36, 22.49], [-8.41, 8.43, 23.01], [-6.97, 9.71, 23.03], [-4.2, 7.35, 6.8], [-5.61, 5.85, 6.8], [-5.61, 8.59, 6.91], [-7.01, 4.27, 6.92], [-5.61, 8.72, 8.73], [-4.21, 7.14, 8.81], [-7.01, 4.37, 8.84], [-2.8, 5.65, 8.94], [-7.01, 4.44, 10.77], [-5.61, 8.57, 10.84], [-5.61, 5.75, 10.84], [-4.2, 7.05, 10.92], [-5.61, 5.84, 12.75], [-7.01, 4.32, 12.83], [-4.2, 7.14, 12.83], [-2.8, 8.44, 12.91], [-4.2, 7.23, 14.74], [-5.61, 5.71, 14.82], [-5.61, 8.53, 14.82], [-7.01, 4.19, 14.9], [-5.61, 8.62, 16.73], [-4.2, 7.1, 16.81], [-7.01, 4.28, 16.81], [-5.61, 5.58, 16.88], [-7.01, 4.37, 18.71], [-5.61, 8.47, 18.8], [-5.61, 5.67, 18.8], [-4.2, 6.96, 18.91], [-5.61, 5.73, 20.7], [-6.99, 4.12, 20.69], [-4.2, 7.04, 20.79], [-2.8, 8.34, 20.81], [-4.16, 7.1, 22.84], [-5.66, 5.53, 22.5], [-5.58, 8.38, 22.91], [-6.99, 4.14, 23.08], [-1.4, 7.35, 6.8], [-2.8, 5.85, 6.8], [-5.61, 2.95, 6.91], [-4.2, 4.27, 6.92], [-5.61, 3.08, 8.73], [-1.4, 7.14, 8.81], [-4.2, 4.37, 8.84], [0.0, 5.65, 8.94], [-4.2, 4.44, 10.77], [-5.61, 2.92, 10.84], [-2.8, 5.75, 10.84], [-1.4, 7.05, 10.92], [-2.8, 5.84, 12.75], [-4.2, 4.32, 12.83], [-1.4, 7.14, 12.83], [-2.8, 2.8, 12.91], [-1.4, 7.23, 14.74], [-2.8, 5.71, 14.82], [-5.61, 2.89, 14.82], [-4.2, 4.19, 14.9], [-5.61, 2.98, 16.73], [-1.4, 7.1, 16.81], [-4.2, 4.28, 16.81], [-2.8, 5.58, 16.88], [-4.21, 4.37, 18.71], [-5.6, 2.84, 18.79], [-2.8, 5.66, 18.8], [-1.4, 6.95, 18.91], [-2.8, 5.73, 20.73], [-4.2, 4.14, 20.71], [-1.39, 7.04, 20.79], [-2.81, 2.71, 20.79], [-1.36, 7.09, 22.8], [-2.83, 5.53, 22.63], [-5.57, 2.8, 22.89], [-4.24, 4.17, 22.98], [-9.81, 7.35, 6.8], [0.0, 0.21, 6.8], [0.0, 2.95, 6.91], [1.4, 4.27, 6.92], [0.0, 3.08, 8.73], [-9.81, 7.14, 8.81], [1.4, 4.37, 8.84], [-8.41, 5.65, 8.94], [1.4, 4.44, 10.77], [0.0, 2.92, 10.84], [0.0, 0.1, 10.84], [-9.81, 7.05, 10.92], [0.0, 0.2, 12.75], [1.4, 4.32, 12.83], [-9.81, 7.14, 12.83], [-8.41, 8.44, 12.91], [-9.81, 7.23, 14.74], [0.0, 0.07, 14.82], [0.0, 2.89, 14.82], [1.4, 4.19, 14.9], [0.0, 2.98, 16.73], [-9.81, 7.1, 16.81], [1.4, 4.28, 16.81], [-8.41, 11.22, 16.88], [1.41, 4.38, 18.71], [-0.01, 2.84, 18.8], [0.0, 0.03, 18.8], [-9.8, 6.97, 18.93], [0.0, 0.11, 20.71], [1.42, 4.14, 20.7], [-9.82, 7.06, 20.81], [-8.41, 8.34, 20.89], [-9.87, 7.16, 22.86], [-8.32, 11.18, 22.52], [-0.04, 2.88, 22.9], [1.44, 4.19, 23.03], [-1.4, 1.71, 6.8], [0.0, 5.85, 6.8], [-2.8, 2.95, 6.91], [-1.4, 4.27, 6.92], [-2.8, 3.08, 8.73], [-1.4, 1.5, 8.81], [-1.4, 4.37, 8.84], [0.0, 0.01, 8.94], [-1.4, 4.44, 10.77], [-2.8, 2.92, 10.84], [0.0, 5.75, 10.84], [-1.4, 1.4, 10.92], [0.0, 5.84, 12.75], [-1.4, 4.32, 12.83], [-1.4, 1.5, 12.83], [-0.0, 2.8, 12.91], [-1.4, 1.59, 14.74], [0.0, 5.71, 14.82], [-2.8, 2.89, 14.82], [-1.4, 4.19, 14.9], [-2.8, 2.98, 16.73], [-1.4, 1.46, 16.81], [-1.4, 4.28, 16.81], [-0.0, 5.58, 16.88], [-1.4, 4.37, 18.71], [-2.8, 2.83, 18.79], [0.0, 5.67, 18.79], [-1.4, 1.32, 18.88], [0.01, 5.74, 20.7], [-1.42, 4.15, 20.7], [-1.4, 1.43, 20.8], [0.0, 2.73, 20.82], [-1.41, 1.52, 22.76], [0.08, 5.48, 22.49], [-2.83, 2.81, 22.87], [-1.43, 4.18, 23.03], [-7.05, 4.14, 36.4], [-6.34, 9.07, 35.06], [-7.05, 4.14, 33.3], [-6.34, 9.08, 31.71], [-7.04, 4.14, 30.04], [-6.36, 9.11, 28.4], [-7.05, 4.13, 26.77], [-6.42, 9.39, 25.05], [-4.24, 2.73, 36.4], [-3.54, 7.66, 35.06], [-4.24, 2.73, 33.3], [-3.54, 7.67, 31.71], [-4.24, 2.73, 30.04], [-3.57, 7.64, 28.38], [-4.24, 2.73, 26.78], [-3.94, 7.57, 24.97], [-1.44, 1.32, 36.4], [-0.74, 6.25, 35.06], [-1.44, 1.32, 33.3], [-0.74, 6.26, 31.71], [-1.44, 1.33, 30.04], [-0.75, 6.29, 28.36], [-1.44, 1.33, 26.71], [-0.86, 6.72, 24.92], [-9.85, 5.55, 36.4], [2.06, 4.84, 35.06], [-9.85, 5.55, 33.3], [2.06, 4.85, 31.71], [-9.85, 5.56, 30.05], [2.04, 4.85, 28.4], [-9.85, 5.57, 26.77], [1.77, 4.72, 25.04], [-5.64, 6.96, 36.4], [-7.75, 6.25, 35.06], [-5.64, 6.96, 33.3], [-7.75, 6.26, 31.71], [-5.64, 6.96, 30.05], [-7.72, 6.27, 28.38], [-5.68, 6.94, 26.78], [-7.38, 6.4, 24.94], [-2.84, 5.55, 36.4], [-4.94, 4.84, 35.06], [-2.84, 5.55, 33.3], [-4.94, 4.85, 31.71], [-2.84, 5.55, 30.03], [-4.93, 4.82, 28.38], [-2.85, 5.56, 26.61], [-4.91, 4.42, 24.98], [-0.04, 4.14, 36.4], [-2.14, 3.43, 35.06], [-0.04, 4.14, 33.3], [-2.14, 3.44, 31.71], [-0.04, 4.15, 30.05], [-2.11, 3.45, 28.38], [0.0, 4.16, 26.79], [-1.77, 3.56, 25.02], [-8.45, 8.37, 36.4], [0.66, 2.02, 35.06], [-8.45, 8.37, 33.3], [0.66, 2.03, 31.71], [-8.45, 8.37, 30.04], [0.68, 2.0, 28.39], [-8.44, 8.37, 26.71], [0.82, 1.75, 25.0]], "relaxed_positions_A": [[-7.01, 7.35, 6.8], [-8.41, 5.85, 6.8], [-8.41, 8.59, 6.91], [-7.01, 9.91, 6.92], [-8.41, 8.72, 8.73], [-7.01, 7.14, 8.81], [-7.01, 10.01, 8.84], [-5.61, 5.65, 8.94], [-7.01, 10.09, 10.77], [-8.41, 8.57, 10.84], [-8.41, 5.75, 10.84], [-7.01, 7.05, 10.92], [-8.41, 5.84, 12.75], [-7.01, 9.96, 12.83], [-7.01, 7.14, 12.83], [-5.61, 8.44, 12.91], [-7.01, 7.23, 14.74], [-8.41, 5.71, 14.82], [-8.41, 8.53, 14.82], [-7.01, 9.83, 14.9], [-8.41, 8.62, 16.73], [-7.01, 7.1, 16.81], [-7.01, 9.92, 16.81], [-8.41, 5.58, 16.88], [-7.01, 10.01, 18.71], [-8.41, 8.48, 18.8], [-8.41, 5.67, 18.8], [-7.01, 6.96, 18.91], [-8.43, 5.74, 20.71], [-7.02, 9.74, 20.72], [-7.03, 7.05, 20.81], [-5.62, 8.32, 20.82], [-7.06, 7.04, 22.85], [-8.42, 5.39, 22.5], [-8.42, 8.44, 23.06], [-6.97, 9.72, 23.06], [-4.2, 7.35, 6.8], [-5.61, 5.85, 6.8], [-5.61, 8.59, 6.91], [-7.01, 4.27, 6.92], [-5.61, 8.72, 8.73], [-4.21, 7.14, 8.81], [-7.01, 4.37, 8.84], [-2.8, 5.65, 8.94], [-7.01, 4.44, 10.77], [-5.61, 8.57, 10.84], [-5.61, 5.75, 10.84], [-4.2, 7.05, 10.92], [-5.61, 5.84, 12.75], [-7.01, 4.32, 12.83], [-4.2, 7.14, 12.83], [-2.8, 8.44, 12.91], [-4.2, 7.23, 14.74], [-5.61, 5.71, 14.82], [-5.61, 8.53, 14.82], [-7.01, 4.19, 14.9], [-5.61, 8.62, 16.73], [-4.2, 7.1, 16.81], [-7.01, 4.28, 16.81], [-5.61, 5.58, 16.88], [-7.01, 4.37, 18.71], [-5.61, 8.48, 18.81], [-5.61, 5.67, 18.8], [-4.21, 6.95, 18.91], [-5.61, 5.74, 20.7], [-7.0, 4.11, 20.76], [-4.2, 7.05, 20.8], [-2.8, 8.33, 20.81], [-4.16, 7.11, 22.84], [-5.68, 5.53, 22.5], [-5.58, 8.39, 22.95], [-7.0, 4.11, 22.96], [-1.4, 7.35, 6.8], [-2.8, 5.85, 6.8], [-5.61, 2.95, 6.91], [-4.2, 4.27, 6.92], [-5.61, 3.08, 8.73], [-1.4, 7.14, 8.81], [-4.2, 4.37, 8.84], [0.0, 5.65, 8.94], [-4.2, 4.44, 10.77], [-5.61, 2.92, 10.84], [-2.8, 5.75, 10.84], [-1.4, 7.05, 10.92], [-2.8, 5.84, 12.75], [-4.2, 4.32, 12.83], [-1.4, 7.14, 12.83], [-2.8, 2.8, 12.91], [-1.4, 7.23, 14.74], [-2.8, 5.71, 14.82], [-5.61, 2.89, 14.82], [-4.2, 4.19, 14.9], [-5.61, 2.98, 16.73], [-1.4, 7.1, 16.81], [-4.2, 4.28, 16.81], [-2.8, 5.58, 16.88], [-4.21, 4.38, 18.71], [-5.6, 2.84, 18.8], [-2.8, 5.67, 18.8], [-1.41, 6.96, 18.89], [-2.8, 5.74, 20.72], [-4.2, 4.15, 20.74], [-1.39, 7.06, 20.79], [-2.81, 2.73, 20.78], [-1.35, 7.11, 22.79], [-2.82, 5.55, 22.63], [-5.57, 2.82, 22.93], [-4.26, 4.18, 22.97], [-9.81, 7.35, 6.8], [0.0, 0.21, 6.8], [0.0, 2.95, 6.91], [1.4, 4.27, 6.92], [0.0, 3.08, 8.73], [-9.81, 7.14, 8.81], [1.4, 4.37, 8.84], [-8.41, 5.65, 8.94], [1.4, 4.44, 10.77], [0.0, 2.92, 10.84], [0.0, 0.1, 10.84], [-9.81, 7.05, 10.92], [0.0, 0.2, 12.75], [1.4, 4.32, 12.83], [-9.81, 7.14, 12.83], [-8.41, 8.44, 12.91], [-9.81, 7.23, 14.74], [0.0, 0.07, 14.82], [0.0, 2.89, 14.82], [1.4, 4.19, 14.9], [0.0, 2.98, 16.73], [-9.81, 7.1, 16.81], [1.4, 4.28, 16.81], [-8.41, 11.22, 16.88], [1.41, 4.38, 18.71], [-0.01, 2.85, 18.8], [0.0, 0.03, 18.8], [-9.81, 6.96, 18.91], [-0.0, 0.12, 20.7], [1.43, 4.14, 20.72], [-9.82, 7.09, 20.81], [-8.41, 8.34, 20.83], [-9.88, 7.18, 22.87], [-8.34, 11.22, 22.53], [-0.04, 2.89, 22.95], [1.46, 4.23, 23.06], [-1.4, 1.71, 6.8], [0.0, 5.85, 6.8], [-2.8, 2.95, 6.91], [-1.4, 4.27, 6.92], [-2.8, 3.08, 8.73], [-1.4, 1.5, 8.81], [-1.4, 4.37, 8.84], [0.0, 0.01, 8.94], [-1.4, 4.44, 10.77], [-2.8, 2.92, 10.84], [0.0, 5.75, 10.84], [-1.4, 1.4, 10.92], [0.0, 5.84, 12.75], [-1.4, 4.32, 12.83], [-1.4, 1.5, 12.83], [0.0, 2.8, 12.91], [-1.4, 1.59, 14.74], [0.0, 5.71, 14.82], [-2.8, 2.89, 14.82], [-1.4, 4.19, 14.9], [-2.8, 2.98, 16.73], [-1.4, 1.46, 16.81], [-1.4, 4.28, 16.81], [0.0, 5.58, 16.88], [-1.4, 4.38, 18.71], [-2.8, 2.84, 18.79], [0.01, 5.67, 18.79], [-1.4, 1.32, 18.86], [0.02, 5.76, 20.69], [-1.42, 4.16, 20.72], [-1.4, 1.46, 20.79], [0.01, 2.74, 20.79], [-1.41, 1.56, 22.7], [0.07, 5.5, 22.5], [-2.83, 2.83, 22.91], [-1.43, 4.19, 23.03], [-7.03, 4.16, 36.46], [-6.33, 9.1, 35.12], [-7.03, 4.16, 33.36], [-6.33, 9.11, 31.77], [-7.03, 4.17, 30.08], [-6.34, 9.14, 28.43], [-7.03, 4.16, 26.73], [-6.43, 9.4, 25.09], [-4.23, 2.75, 36.46], [-3.53, 7.69, 35.12], [-4.23, 2.75, 33.36], [-3.53, 7.7, 31.77], [-4.23, 2.76, 30.08], [-3.57, 7.67, 28.4], [-4.23, 2.75, 26.8], [-3.93, 7.6, 24.99], [-1.42, 1.34, 36.46], [-0.72, 6.28, 35.12], [-1.43, 1.34, 33.36], [-0.72, 6.29, 31.77], [-1.43, 1.35, 30.08], [-0.73, 6.33, 28.4], [-1.42, 1.36, 26.7], [-0.84, 6.78, 24.92], [-9.83, 5.57, 36.46], [2.08, 4.87, 35.12], [-9.84, 5.58, 33.36], [2.08, 4.88, 31.77], [-9.83, 5.58, 30.09], [2.05, 4.87, 28.44], [-9.84, 5.59, 26.8], [1.8, 4.72, 25.07], [-5.63, 6.98, 36.46], [-7.73, 6.28, 35.12], [-5.63, 6.99, 33.36], [-7.73, 6.29, 31.77], [-5.63, 6.99, 30.08], [-7.7, 6.29, 28.42], [-5.67, 6.94, 26.78], [-7.39, 6.46, 24.96], [-2.83, 5.57, 36.46], [-4.93, 4.87, 35.12], [-2.83, 5.58, 33.36], [-4.93, 4.88, 31.77], [-2.83, 5.58, 30.07], [-4.92, 4.83, 28.41], [-2.83, 5.59, 26.68], [-4.84, 4.43, 24.98], [-0.02, 4.16, 36.46], [-2.13, 3.46, 35.12], [-0.02, 4.16, 33.36], [-2.13, 3.46, 31.77], [-0.02, 4.17, 30.09], [-2.08, 3.49, 28.41], [0.01, 4.22, 26.83], [-1.73, 3.61, 25.04], [-8.43, 8.39, 36.46], [0.68, 2.05, 35.12], [-8.43, 8.4, 33.36], [0.68, 2.05, 31.77], [-8.43, 8.4, 30.08], [0.68, 2.02, 28.42], [-8.43, 8.39, 26.76], [0.81, 1.79, 25.02]], "largest_force_eV_per_A": 0.016}, "run_times": ["structure search with the learned potential PET-MAD and D3 (244 atoms): 409 s on 16 vCPUs (AMD EPYC).", "r²SCAN+rVV10 potentials and edges of a bulk crystal in our DFT code (4 atoms): 6 s on 16 vCPUs (AMD EPYC).", "HSE06 band edges of a bulk crystal in our DFT code (4 atoms): 6 s on 16 vCPUs (AMD EPYC).", "r²SCAN+rVV10 relaxation of a slab in our DFT code, 5 runs (64 to 244 atoms): 126 to 2,041 s each on 16 vCPUs (AMD EPYC).", "r²SCAN+rVV10 single point of a slab in our DFT code, 2 runs (244 atoms): 631 to 660 s each on 60 vCPUs (AMD EPYC).", "r²SCAN+rVV10 single point of a slab in our DFT code, 3 runs (64 to 180 atoms): 108 to 219 s each on 16 vCPUs (AMD EPYC)."]}